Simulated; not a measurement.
{"material": "amorphous Mg₅₃Si₄₇ oxynitride with 11% N", "family": "silicate, aluminate and oxynitride glasses", "design": {"Al": 0, "Mg": 53, "Sr": 0, "La": 0, "Y": 0, "Sc": 0, "Ta": 0, "Ti": 0, "nitrogen": 11}, "nominal_atomic_percent": {"Mg": 22.14, "Si": 19.64, "O": 51.81, "N": 6.4}, "method": "One small cell of this glass, which a learned potential quenched from the melt. r²SCAN in the DFT code relaxed the atoms without spin, in a cell whose volume the potential had set, and HSE06 was run on the result. A gap lies between a cell's highest filled and lowest empty levels at Γ, so tail and defect states count. The formation energy is from the elements' crystals and O₂ and N₂ molecules, with no correction. The quench is many orders of magnitude faster than any real melt's, and the glass has no hydrogen or pores, so a deposited film may be denser or lighter. This composition may crystallise, unmix or lose nitrogen when it is really melted.", "check_against_measurements": "None of these values has been checked against measurements.", "atoms_in_the_cell": {"Mg": 18, "N": 6, "O": 41, "Si": 16}, "shows_crystalline_order": false, "formation_energy_ev_per_atom": -2.687, "r2scan_gap_ev": 3.511, "hse06_gap_ev": 4.459, "relaxation": {"converged": true, "steps": 8, "energy_change_ev": -0.081, "largest_force_left_ev_per_angstrom": 0.05}, "structure_from_the_learned_potential": {"cubic_cell_side_angstrom": 9.963, "positions_angstrom": {"Mg": [[6.032, 1.322, 0.984], [8.139, 5.957, 1.241], [4.747, 5.913, 7.881], [9.764, 8.329, 2.277], [9.822, 8.115, 7.845], [2.049, 2.433, 5.666], [0.445, 0.651, 0.032], [7.321, 5.001, 5.995], [2.046, 0.022, 3.179], [8.605, 2.91, 0.641], [6.106, 2.379, 6.299], [5.294, 5.485, 3.011], [4.86, 7.508, 5.138], [3.027, 7.175, 2.351], [9.32, 2.594, 6.439], [4.161, 2.46, 3.274], [3.918, 1.692, 8.81], [2.812, 8.001, 7.362]], "N": [[0.577, 5.029, 9.005], [7.772, 4.552, 9.598], [5.483, 1.068, 4.818], [4.761, 0.003, 0.002], [7.815, 7.592, 2.573], [8.777, 2.833, 2.626]], "O": [[0.213, 0.433, 2.405], [7.056, 4.854, 2.504], [4.087, 1.608, 6.904], [1.299, 5.765, 5.014], [3.505, 6.132, 6.47], [1.53, 7.583, 8.869], [8.992, 7.122, 4.943], [8.177, 0.6, 4.085], [2.526, 8.816, 1.54], [3.362, 1.179, 2.008], [2.568, 5.892, 0.724], [4.006, 4.179, 2.031], [6.687, 9.518, 8.131], [4.941, 5.106, 9.681], [5.596, 2.658, 9.446], [8.533, 6.723, 8.104], [6.087, 2.443, 2.6], [6.587, 8.027, 0.258], [4.666, 7.751, 8.321], [3.197, 3.829, 4.899], [3.686, 6.273, 3.989], [2.851, 0.982, 4.67], [5.997, 4.414, 7.452], [2.837, 3.564, 9.447], [8.832, 4.386, 6.983], [1.2, 2.839, 7.384], [2.315, 0.647, 9.533], [6.655, 8.668, 4.758], [6.265, 9.759, 2.414], [7.121, 3.458, 4.835], [7.814, 1.191, 0.039], [5.077, 7.357, 2.307], [1.062, 8.106, 6.308], [6.457, 6.279, 4.805], [0.047, 6.815, 1.012], [3.916, 8.953, 5.974], [0.282, 1.964, 4.782], [1.21, 8.02, 3.636], [0.37, 2.56, 9.88], [7.767, 1.738, 7.288], [9.356, 9.864, 8.477]], "Si": [[4.11, 0.556, 5.636], [3.266, 0.09, 0.782], [2.898, 5.394, 5.125], [0.68, 7.287, 4.995], [9.394, 1.522, 3.446], [8.897, 5.194, 8.388], [6.62, 0.2, 4.001], [6.379, 8.192, 1.861], [1.158, 6.391, 9.867], [1.235, 3.452, 8.877], [7.556, 7.375, 4.228], [7.886, 0.617, 8.465], [3.597, 4.585, 0.554], [5.598, 8.791, 9.115], [6.213, 4.088, 9.082], [7.29, 3.382, 3.188]]}}, "structure_relaxed_by_dft": {"cubic_cell_side_angstrom": 9.963, "positions_angstrom": {"Mg": [[6.05, 1.32, 0.992], [8.143, 5.932, 1.273], [4.753, 5.899, 7.89], [9.753, 8.347, 2.272], [9.806, 8.107, 7.82], [2.033, 2.479, 5.63], [0.476, 0.666, 9.929], [7.335, 4.972, 5.998], [2.034, 0.057, 3.177], [8.621, 2.894, 0.622], [6.12, 2.335, 6.275], [5.264, 5.491, 3.005], [4.871, 7.51, 5.179], [3.008, 7.191, 2.358], [9.329, 2.574, 6.464], [4.184, 2.431, 3.279], [3.93, 1.703, 8.801], [2.801, 7.982, 7.351]], "N": [[0.575, 5.058, 8.989], [7.786, 4.547, 9.604], [5.464, 1.052, 4.781], [4.779, 9.961, 0.017], [7.812, 7.576, 2.594], [8.762, 2.841, 2.611]], "O": [[0.21, 0.44, 2.419], [7.04, 4.883, 2.544], [4.135, 1.601, 6.899], [1.307, 5.727, 5.042], [3.512, 6.139, 6.48], [1.515, 7.628, 8.872], [8.976, 7.049, 4.971], [8.164, 0.615, 4.092], [2.514, 8.842, 1.565], [3.363, 1.192, 2.001], [2.575, 5.932, 0.701], [3.984, 4.21, 2.039], [6.69, 9.51, 8.129], [4.951, 5.117, 9.694], [5.593, 2.659, 9.461], [8.522, 6.721, 8.079], [6.067, 2.485, 2.572], [6.603, 8.007, 0.267], [4.685, 7.747, 8.31], [3.243, 3.845, 4.91], [3.672, 6.296, 4.003], [2.837, 1.002, 4.68], [6.005, 4.411, 7.467], [2.835, 3.58, 9.459], [8.838, 4.363, 6.997], [1.244, 2.862, 7.371], [2.349, 0.643, 9.529], [6.65, 8.644, 4.767], [6.27, 9.746, 2.415], [7.104, 3.446, 4.836], [7.816, 1.176, 0.04], [5.068, 7.358, 2.299], [1.054, 8.075, 6.292], [6.442, 6.262, 4.834], [0.042, 6.834, 1.003], [3.891, 8.959, 5.966], [0.268, 1.976, 4.778], [1.181, 7.972, 3.63], [0.363, 2.561, 9.825], [7.763, 1.734, 7.296], [9.361, 9.868, 8.449]], "Si": [[4.1, 0.562, 5.627], [3.28, 0.095, 0.791], [2.907, 5.398, 5.134], [0.668, 7.24, 4.992], [9.382, 1.536, 3.441], [8.891, 5.199, 8.38], [6.62, 0.175, 4.01], [6.382, 8.184, 1.866], [1.156, 6.414, 9.855], [1.244, 3.488, 8.862], [7.549, 7.343, 4.248], [7.887, 0.611, 8.466], [3.592, 4.61, 0.56], [5.614, 8.787, 9.124], [6.223, 4.084, 9.093], [7.278, 3.393, 3.184]]}}, "run_times": ["a learned potential's quench at 7 K/ps in LAMMPS, 4 melts to a run, 4 runs (402 atoms): 3,994 to 4,113 s each on 4 vCPUs (AMD EPYC).", "a learned potential's quench of 6 small cells in LAMMPS (81 atoms): 332 s on 4 vCPUs (AMD EPYC).", "r²SCAN relaxation, 6 runs (77 to 81 atoms): 27 to 73 s each on 16 vCPUs (AMD EPYC, Intel Xeon).", "r²SCAN single point, 6 runs (77 to 81 atoms): 6 to 9 s each on 16 vCPUs (AMD EPYC, Intel Xeon).", "HSE06 single point, 6 runs (77 to 81 atoms): 14 to 50 s each on 16 vCPUs (AMD EPYC, Intel Xeon)."]}